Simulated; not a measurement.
{"material": "Fm-3m YSe(100) on P6₃mc InN(10-10)", "family": "metals on semiconductors and insulators", "design": {"substrate": "InN", "film": "YSe", "fit": 1}, "method": "One abrupt interface between two stoichiometric slabs in vacuum, at 0 K, with the film strained to the substrate. Indices are on the axes of each space group's standard setting. Each crystal was relaxed beforehand in r²SCAN+rVV10 in VASP. The learned potential PET-MAD ranked its faces and endings, and with D3 chose the arrangement, and but for magnetic metals and some other magnets set the film's thinning and inner displacements and each slab's far face, which DFT holds as they are. r²SCAN+rVV10 in our DFT code (PAW, 480 eV, dipole correction) relaxed up to 6 Å on each side of the interface, and the same atoms of each slab alone, for up to three pairs of endings. The values are those of the pair with the highest work of separation less the cost of its two cuts, which is the potential's less what the bare slabs gain in DFT. Band edges are those of the unstrained bulk crystals in HSE06, plus any spin–orbit shift from r²SCAN in VASP, lined up by the atoms' potentials in each slab's middle, and followed to the interface along any field there.", "check_against_measurements": {"summary": "The barriers were compared with published measurements on 249 pairs, whatever face was measured and with a pair's two barriers related by its measured gap, and were 0.45 eV off for electrons and 0.53 for holes (root mean square), with the largest misses on wide gaps. Their differences between two substrates under one metal beat predicting none, though for electrons only narrowly without the gaps of over 5 eV, but those between two metals on one substrate didn't: they were 0.44 eV off against 0.38, though 70% of those measured at 0.2 eV or more had the right sign. The works were compared with those of 62 pairs, mostly from liquid drops on ceramics or glass and then raised by 28% (the median by which the solid metals' calculated surface energies exceed their liquids' measured surface tensions), and were 0.76 J/m² too high on average, most of all on nitrides, SiC and diamond, and their differences were worse than predicting none (1.04 against 0.54 J/m²). The dipole is unchecked. Where two metals' barriers were calculated to differ by 0.65 eV or more, the measured difference was typically a third of that, so a ranking of metals is the calculation's, and may not hold in real contacts. The 25 electron barriers that were calculated at 0.6 eV or less, with 1.5 eV or more for holes, were 0.5 eV too low on average. About a fifth of the library was added after this comparison: most of its magnets, ordered alloys and semimetals, every crystal of over 24 atoms, and those with Pr, Nd or a noble gas. Eleven electron barriers with those metals, seven of them Cr's, were then 0.77 eV off, or 0.43 without Cr on BN, which was 2.2 eV too low. Three more were stopped unfinished.", "properties": {"electron barrier": {"bar": "missed, with an error in a change of substrate of 0.63 eV, against a bar of 0.40 and 1.31 for predicting no change", "least_change_taken_as_resolved": "0.65 eV"}, "hole barrier": {"bar": "missed, with an error in a change of substrate of 0.80 eV, against a bar of 0.40 and 1.71 for predicting no change", "least_change_taken_as_resolved": "0.8 eV"}}, "failed": {"a barrier's change between two metals on one substrate": "an error of 0.44 eV, against a bar of 0.40 and 0.38 for predicting no change", "work of separation": "an error in a change of 1.04 J/m², against a bar of 0.45 and 0.54 for predicting no change"}}, "known_limit": "Against measurements of liquid metals on crystals with a gap, this method's works of separation did worse than predicting no change. They are those of ideal, clean faces, and can be many times the measured ones, above all on diamond, SiC and nitrides.", "warnings": ["Nothing tests how far the two crystals would react in time, or whether this interface could be grown. Other faces, endings or oxygen contents can give very different values."], "caution": "Some of these results are doubtful; see the notes after them.", "substrate": {"formula": "InN", "space_group": "P6_3mc", "lattice_lengths_A": [3.54, 3.54, 5.723], "face": "(10-10)", "cells_in_the_ending": 1, "outer_planes_before_relaxing": "InN, InN at 1.0 Å", "on_the_relaxed_bare_face": "each element's outermost atom lies at a depth of 0.0 Å for N and 0.3 Å for In", "hse06_gap_eV": 0.68, "r2scan_rvv10_gap_without_spin_orbit_coupling_eV": 0.04, "spin_orbit_coupling_included": true, "bare_ionisation_energy_eV": 5.89, "bare_electron_affinity_eV": 5.21}, "film": {"formula": "YSe", "space_group": "Fm-3m", "lattice_lengths_A": [5.742, 5.742, 5.742], "face": "(100)", "cells_in_the_ending": 1, "outer_planes_before_relaxing": "YSe, YSe at 2.9 Å", "on_the_relaxed_bare_face": "each element's outermost atom lies at a depth of 0.0 Å for Se and 0.5 Å for Y", "note": "The lattice lengths are the unstrained crystal's, and the bare levels the strained film's.", "bare_work_function_eV": 2.67}, "fit": "6 cells of YSe(100) on 5 of InN(10-10), with [001] along [0001], in 101.3 Å² and 220 atoms; the film is strained by +2.8% and −0.3% in the plane and −0.1% along its normal", "values": {"electron_barrier_eV": -0.79, "hole_barrier_eV": 1.48, "work_of_separation_J_per_m2": 1.79, "shortest_distance_across_A": 2.15, "interface_dipole_eV": -1.74}, "standard_errors": {"electron_barrier_eV": 0.79, "hole_barrier_eV": 0.79, "interface_dipole_eV": 0.79}, "definitions": {"electron_barrier_eV": "The substrate's conduction edge less the Fermi level.", "hole_barrier_eV": "The Fermi level less the substrate's valence edge.", "work_of_separation_J_per_m2": "The energy to part the interface into two relaxed slabs, with the film still strained.", "shortest_distance_across_A": "The shortest distance between an atom of the substrate and one of the film.", "interface_dipole_eV": "How far joining raises the film's levels against the substrate's, from where a common vacuum level puts them.", "standard_errors": "Rough allowances for tied endings, a field in a slab, charge in r²SCAN's bands or a semimetal's gap on the k-mesh. They aren't statistical, and leave out the method's own error."}, "search": ["the learned potential PET-MAD, with D3's dispersion, relaxed 32 placings, and has a work of separation of 1.67 J/m² for this one", "InN ends, before relaxing and in one cell of its face, in InN, InN at 1.0 Å", "YSe ends, before relaxing and in one cell of its face, in YSe, YSe at 2.9 Å"], "other_endings": [], "bonding": "shortest distance across 2.15 Å (Y–N, the film's atom first); contacts within 1.17 times their covalent radii and 0.7 Å of both atoms' shortest: Y–N 4.9 per nm² at 2.15–2.29 Å, Y–In 3.0 per nm² at 3.15–3.27 Å", "structure": {"cell_A": [[0.0, 5.723, 0.0], [-17.702, 0.0, 0.0], [0.0, 0.0, 50.4]], "symbols": "In N In N In N In N In N In N In N In N In N In N In N In N In N In N In N In N In N In N In N In N In N In N In N In N In N In N In N In N In N In N In N In N In N In N In N In N In N In N In N In N In N In N In N In N In N In N In N In N In N In N In N In N In N In N In N In N In N In N In N In N In N In N In N In N In N In N In N In N In N In N In N In N In N In N In N In N In N In N In N In N Y Se Y Se Y Se Y Se Y Se Y Se Y Se Y Se Y Se Y Se Y Se Y Se Y Se Y Se Y Se Y Se Y Se Y Se Y Se Y Se Y Se Y Se Y Se Y Se Y Se Y Se Y Se Y Se Y Se Y Se", "substrate_atoms": 160, "positions_from_the_learned_potential_A": [[-12.39, 5.55, 6.84], [-12.39, 3.54, 6.56], [-14.16, 2.88, 7.49], [-14.16, 0.72, 7.57], [-10.62, 5.71, 9.67], [-10.62, 3.56, 9.6], [-12.39, 2.89, 10.62], [-12.39, 0.71, 10.63], [-12.39, 0.01, 12.68], [-12.39, 3.57, 12.68], [-14.16, 2.87, 13.7], [-14.16, 0.7, 13.7], [-10.62, 0.01, 15.74], [-10.62, 3.57, 15.74], [-12.39, 2.87, 16.76], [-12.39, 0.7, 16.76], [-12.39, 0.01, 18.81], [-12.39, 3.57, 18.81], [-14.16, 2.87, 19.83], [-14.16, 0.7, 19.83], [-10.62, 0.01, 21.88], [-10.62, 3.57, 21.88], [-12.39, 2.87, 22.9], [-12.39, 0.7, 22.9], [-12.38, 0.02, 24.98], [-12.39, 3.57, 24.97], [-14.17, 2.87, 25.96], [-14.15, 0.7, 26.06], [-10.49, 0.03, 28.17], [-10.59, 3.57, 28.04], [-12.39, 2.81, 28.77], [-12.43, 0.7, 29.26], [-8.85, 5.55, 6.84], [-8.85, 3.54, 6.56], [-10.62, 2.88, 7.49], [-10.62, 0.72, 7.57], [-7.08, 5.71, 9.67], [-7.08, 3.56, 9.6], [-8.85, 2.89, 10.62], [-8.85, 0.71, 10.63], [-8.85, 0.01, 12.68], [-8.85, 3.57, 12.68], [-10.62, 2.87, 13.7], [-10.62, 0.7, 13.7], [-7.08, 0.01, 15.74], [-7.08, 3.57, 15.74], [-8.85, 2.87, 16.76], [-8.85, 0.7, 16.76], [-8.85, 0.01, 18.81], [-8.85, 3.57, 18.81], [-10.62, 2.87, 19.83], [-10.62, 0.7, 19.83], [-7.08, 0.01, 21.88], [-7.08, 3.57, 21.88], [-8.85, 2.87, 22.9], [-8.85, 0.7, 22.9], [-8.9, 0.01, 24.92], [-8.85, 3.56, 24.96], [-10.59, 2.87, 25.96], [-10.62, 0.69, 26.09], [-7.05, 5.64, 27.78], [-7.05, 3.49, 28.03], [-8.82, 2.93, 29.25], [-8.62, 0.61, 29.12], [-5.31, 5.55, 6.84], [-5.31, 3.54, 6.56], [-7.08, 2.88, 7.49], [-7.08, 0.72, 7.57], [-3.54, 5.71, 9.67], [-3.54, 3.56, 9.6], [-5.31, 2.89, 10.62], [-5.31, 0.71, 10.63], [-5.31, 0.01, 12.68], [-5.31, 3.57, 12.68], [-7.08, 2.87, 13.7], [-7.08, 0.7, 13.7], [-3.54, 0.01, 15.74], [-3.54, 3.57, 15.74], [-5.31, 2.87, 16.76], [-5.31, 0.7, 16.76], [-5.31, 0.01, 18.81], [-5.31, 3.57, 18.81], [-7.08, 2.87, 19.83], [-7.08, 0.7, 19.83], [-3.54, 0.01, 21.88], [-3.54, 3.57, 21.88], [-5.31, 2.87, 22.9], [-5.31, 0.7, 22.9], [-5.27, 0.01, 24.92], [-5.32, 3.57, 24.94], [-7.08, 2.85, 25.97], [-7.08, 0.7, 25.84], [-3.59, 0.04, 28.17], [-3.53, 3.59, 27.98], [-5.26, 2.94, 29.22], [-5.46, 0.62, 29.1], [-1.77, 5.55, 6.84], [-1.77, 3.54, 6.56], [-3.54, 2.88, 7.49], [-3.54, 0.72, 7.57], [-0.0, 5.71, 9.67], [-0.0, 3.56, 9.6], [-1.77, 2.89, 10.62], [-1.77, 0.71, 10.63], [-1.77, 0.01, 12.68], [-1.77, 3.57, 12.68], [-3.54, 2.87, 13.7], [-3.54, 0.7, 13.7], [-0.0, 0.01, 15.74], [-0.0, 3.57, 15.74], [-1.77, 2.87, 16.76], [-1.77, 0.7, 16.76], [-1.77, 0.01, 18.81], [-1.77, 3.57, 18.81], [-3.54, 2.87, 19.83], [-3.54, 0.7, 19.83], [-0.0, 0.01, 21.88], [-0.0, 3.57, 21.88], [-1.77, 2.87, 22.9], [-1.77, 0.7, 22.9], [-1.84, 0.0, 24.9], [-1.79, 3.56, 24.95], [-3.57, 2.86, 25.93], [-3.54, 0.69, 26.07], [-0.04, 5.67, 27.73], [-17.66, 3.53, 27.93], [-1.75, 2.78, 28.7], [-1.65, 0.68, 29.1], [-15.93, 5.55, 6.84], [-15.93, 3.54, 6.56], [-0.0, 2.88, 7.49], [-0.0, 0.72, 7.57], [-14.16, 5.71, 9.67], [-14.16, 3.56, 9.6], [-15.93, 2.89, 10.62], [-15.93, 0.71, 10.63], [-15.93, 0.01, 12.68], [-15.93, 3.57, 12.68], [-17.7, 2.87, 13.7], [-17.7, 0.7, 13.7], [-14.16, 0.01, 15.74], [-14.16, 3.57, 15.74], [-15.93, 2.87, 16.76], [-15.93, 0.7, 16.76], [-15.93, 0.01, 18.81], [-15.93, 3.57, 18.81], [-17.7, 2.87, 19.83], [-17.7, 0.7, 19.83], [-14.16, 0.01, 21.88], [-14.16, 3.57, 21.88], [-15.93, 2.87, 22.9], [-15.93, 0.7, 22.9], [-15.87, 0.02, 24.91], [-15.9, 3.58, 24.94], [-17.68, 2.86, 25.86], [-0.01, 0.71, 25.8], [-14.28, 0.03, 28.12], [-14.21, 3.56, 28.05], [-15.96, 2.95, 29.26], [-16.16, 0.62, 29.05], [-0.9, 0.53, 43.46], [-0.9, 3.39, 43.84], [-0.9, 3.39, 40.88], [-0.9, 0.53, 40.75], [-0.9, 0.53, 37.96], [-0.9, 3.39, 37.96], [-0.89, 3.39, 35.03], [-0.9, 0.53, 35.04], [-17.68, 0.55, 30.64], [-0.87, 3.41, 32.06], [-6.8, 0.53, 43.46], [-6.8, 3.39, 43.84], [-6.8, 3.39, 40.88], [-6.8, 0.53, 40.75], [-6.8, 0.53, 37.96], [-6.8, 3.39, 37.96], [-6.83, 3.4, 35.14], [-6.82, 0.55, 35.08], [-7.0, 0.57, 30.69], [-6.84, 3.49, 32.32], [-3.85, 3.39, 43.46], [-3.85, 0.53, 43.84], [-3.85, 0.53, 40.88], [-3.85, 3.39, 40.75], [-3.85, 3.39, 37.96], [-3.85, 0.53, 37.96], [-3.87, 0.53, 35.06], [-3.86, 3.39, 35.05], [-3.97, 3.4, 32.15], [-3.96, 0.53, 32.26], [-12.7, 0.53, 43.46], [-12.7, 3.39, 43.84], [-12.7, 3.39, 40.88], [-12.7, 0.53, 40.75], [-12.7, 0.53, 37.96], [-12.7, 3.39, 37.96], [-12.71, 3.38, 35.12], [-12.69, 0.51, 35.02], [-12.56, 0.51, 31.43], [-12.63, 3.37, 32.06], [-9.75, 3.39, 43.46], [-9.75, 0.53, 43.84], [-9.75, 0.53, 40.88], [-9.75, 3.39, 40.75], [-9.75, 3.39, 37.96], [-9.75, 0.53, 37.96], [-9.76, 0.52, 35.15], [-9.77, 3.38, 35.11], [-9.63, 3.39, 32.27], [-9.81, 0.51, 32.29], [-15.65, 3.39, 43.46], [-15.65, 0.53, 43.84], [-15.65, 0.53, 40.88], [-15.65, 3.39, 40.75], [-15.65, 3.39, 37.96], [-15.65, 0.53, 37.96], [-15.65, 0.51, 35.16], [-15.66, 3.37, 35.13], [-15.63, 3.37, 32.34], [-15.34, 0.49, 32.35]], "relaxed_positions_A": [[-12.39, 5.55, 6.84], [-12.39, 3.54, 6.56], [-14.16, 2.88, 7.49], [-14.16, 0.72, 7.57], [-10.62, 5.71, 9.67], [-10.62, 3.56, 9.6], [-12.39, 2.89, 10.62], [-12.39, 0.71, 10.63], [-12.39, 0.01, 12.68], [-12.39, 3.57, 12.68], [-14.16, 2.87, 13.7], [-14.16, 0.7, 13.7], [-10.62, 0.01, 15.74], [-10.62, 3.57, 15.74], [-12.39, 2.87, 16.76], [-12.39, 0.7, 16.76], [-12.39, 0.01, 18.81], [-12.39, 3.57, 18.81], [-14.16, 2.87, 19.83], [-14.16, 0.7, 19.83], [-10.62, 0.01, 21.88], [-10.62, 3.57, 21.88], [-12.39, 2.87, 22.9], [-12.39, 0.7, 22.9], [-12.38, 0.02, 24.99], [-12.39, 3.56, 24.96], [-14.17, 2.88, 25.98], [-14.16, 0.7, 26.07], [-10.48, 0.03, 28.18], [-10.59, 3.58, 28.04], [-12.38, 2.83, 28.83], [-12.43, 0.7, 29.25], [-8.85, 5.55, 6.84], [-8.85, 3.54, 6.56], [-10.62, 2.88, 7.49], [-10.62, 0.72, 7.57], [-7.08, 5.71, 9.67], [-7.08, 3.56, 9.6], [-8.85, 2.89, 10.62], [-8.85, 0.71, 10.63], [-8.85, 0.01, 12.68], [-8.85, 3.57, 12.68], [-10.62, 2.87, 13.7], [-10.62, 0.7, 13.7], [-7.08, 0.01, 15.74], [-7.08, 3.57, 15.74], [-8.85, 2.87, 16.76], [-8.85, 0.7, 16.76], [-8.85, 0.01, 18.81], [-8.85, 3.57, 18.81], [-10.62, 2.87, 19.83], [-10.62, 0.7, 19.83], [-7.08, 0.01, 21.88], [-7.08, 3.57, 21.88], [-8.85, 2.87, 22.9], [-8.85, 0.7, 22.9], [-8.9, 0.01, 24.93], [-8.85, 3.56, 24.95], [-10.6, 2.88, 25.97], [-10.62, 0.7, 26.09], [-7.06, 5.66, 27.76], [-7.05, 3.52, 28.05], [-8.83, 2.93, 29.24], [-8.61, 0.66, 29.09], [-5.31, 5.55, 6.84], [-5.31, 3.54, 6.56], [-7.08, 2.88, 7.49], [-7.08, 0.72, 7.57], [-3.54, 5.71, 9.67], [-3.54, 3.56, 9.6], [-5.31, 2.89, 10.62], [-5.31, 0.71, 10.63], [-5.31, 0.01, 12.68], [-5.31, 3.57, 12.68], [-7.08, 2.87, 13.7], [-7.08, 0.7, 13.7], [-3.54, 0.01, 15.74], [-3.54, 3.57, 15.74], [-5.31, 2.87, 16.76], [-5.31, 0.7, 16.76], [-5.31, 0.01, 18.81], [-5.31, 3.57, 18.81], [-7.08, 2.87, 19.83], [-7.08, 0.7, 19.83], [-3.54, 0.01, 21.88], [-3.54, 3.57, 21.88], [-5.31, 2.87, 22.9], [-5.31, 0.7, 22.9], [-5.27, 0.0, 24.92], [-5.32, 3.56, 24.94], [-7.08, 2.86, 26.0], [-7.09, 0.71, 25.81], [-3.59, 0.04, 28.18], [-3.53, 3.6, 27.98], [-5.23, 2.93, 29.2], [-5.47, 0.67, 29.05], [-1.77, 5.55, 6.84], [-1.77, 3.54, 6.56], [-3.54, 2.88, 7.49], [-3.54, 0.72, 7.57], [-0.0, 5.71, 9.67], [-0.0, 3.56, 9.6], [-1.77, 2.89, 10.62], [-1.77, 0.71, 10.63], [-1.77, 0.01, 12.68], [-1.77, 3.57, 12.68], [-3.54, 2.87, 13.7], [-3.54, 0.7, 13.7], [0.0, 0.01, 15.74], [0.0, 3.57, 15.74], [-1.77, 2.87, 16.76], [-1.77, 0.7, 16.76], [-1.77, 0.01, 18.81], [-1.77, 3.57, 18.81], [-3.54, 2.87, 19.83], [-3.54, 0.7, 19.83], [0.0, 0.01, 21.88], [0.0, 3.57, 21.88], [-1.77, 2.87, 22.9], [-1.77, 0.7, 22.9], [-1.85, 0.0, 24.91], [-1.78, 3.56, 24.94], [-3.56, 2.87, 25.95], [-3.55, 0.7, 26.06], [-0.05, 5.68, 27.72], [-17.69, 3.54, 27.97], [-1.78, 2.81, 28.84], [-1.66, 0.67, 29.08], [-15.93, 5.55, 6.84], [-15.93, 3.54, 6.56], [0.0, 2.88, 7.49], [-0.0, 0.72, 7.57], [-14.16, 5.71, 9.67], [-14.16, 3.56, 9.6], [-15.93, 2.89, 10.62], [-15.93, 0.71, 10.63], [-15.93, 0.01, 12.68], [-15.93, 3.57, 12.68], [-17.7, 2.87, 13.7], [-17.7, 0.7, 13.7], [-14.16, 0.01, 15.74], [-14.16, 3.57, 15.74], [-15.93, 2.87, 16.76], [-15.93, 0.7, 16.76], [-15.93, 0.01, 18.81], [-15.93, 3.57, 18.81], [-17.7, 2.87, 19.83], [-17.7, 0.7, 19.83], [-14.16, 0.01, 21.88], [-14.16, 3.57, 21.88], [-15.93, 2.87, 22.9], [-15.93, 0.7, 22.9], [-15.88, 0.01, 24.92], [-15.91, 3.57, 24.95], [-17.7, 2.87, 25.91], [-0.01, 0.72, 25.78], [-14.3, 0.03, 28.14], [-14.2, 3.57, 28.05], [-15.96, 2.94, 29.25], [-16.18, 0.66, 29.03], [-0.89, 0.51, 43.44], [-0.89, 3.37, 43.82], [-0.89, 3.37, 40.86], [-0.89, 0.51, 40.73], [-0.89, 0.51, 37.94], [-0.89, 3.37, 37.94], [-0.84, 3.37, 34.92], [-0.88, 0.51, 35.0], [-17.73, 0.51, 30.61], [-0.84, 3.38, 31.97], [-6.79, 0.51, 43.44], [-6.79, 3.37, 43.82], [-6.79, 3.37, 40.86], [-6.79, 0.51, 40.73], [-6.79, 0.51, 37.94], [-6.79, 3.37, 37.94], [-6.8, 3.39, 35.04], [-6.8, 0.52, 35.05], [-6.96, 0.56, 30.67], [-6.84, 3.44, 32.24], [-3.84, 3.37, 43.44], [-3.84, 0.51, 43.82], [-3.84, 0.51, 40.86], [-3.84, 3.37, 40.73], [-3.84, 3.37, 37.94], [-3.84, 0.51, 37.94], [-3.85, 0.51, 34.97], [-3.83, 3.37, 35.04], [-3.95, 3.37, 32.17], [-3.98, 0.51, 32.17], [-12.69, 0.51, 43.44], [-12.69, 3.37, 43.82], [-12.69, 3.37, 40.86], [-12.69, 0.51, 40.73], [-12.69, 0.51, 37.94], [-12.69, 3.37, 37.94], [-12.72, 3.36, 35.02], [-12.67, 0.5, 35.0], [-12.55, 0.5, 31.39], [-12.63, 3.36, 32.02], [-9.74, 3.37, 43.44], [-9.74, 0.51, 43.82], [-9.74, 0.51, 40.86], [-9.74, 3.37, 40.73], [-9.74, 3.37, 37.94], [-9.74, 0.51, 37.94], [-9.72, 0.51, 35.05], [-9.76, 3.37, 35.11], [-9.66, 3.36, 32.29], [-9.8, 0.49, 32.22], [-15.64, 3.37, 43.44], [-15.64, 0.51, 43.82], [-15.64, 0.51, 40.86], [-15.64, 3.37, 40.73], [-15.64, 3.37, 37.94], [-15.64, 0.51, 37.94], [-15.64, 0.5, 35.07], [-15.64, 3.36, 35.13], [-15.6, 3.34, 32.35], [-15.34, 0.48, 32.28]], "largest_force_eV_per_A": 0.027}, "notes_on_the_results": {"warnings": ["r²SCAN all but closes InN's gap, so its edges are less sure.", "The Fermi level has reached r²SCAN's own conduction band, whose carriers hold it back, so the barriers are less sure. The edges are read just behind the relaxed atoms.", "A negative barrier's size isn't reliable, since the edges were corrected after the charge had settled, and the k-mesh misses the band's extremum. It means that there is little or no barrier, and that the other is about the gap.", "The joined cell has rearranged, moving an atom of Y in YSe by 1.8 Å, and another search could end elsewhere."]}, "run_times": ["structure search with the learned potential PET-MAD and D3 (220 atoms): 613 s on 16 vCPUs (AMD EPYC).", "r²SCAN+rVV10 potentials and edges of a bulk crystal in our DFT code (4 atoms): 4 s on 16 vCPUs (AMD EPYC).", "HSE06 band edges of a bulk crystal in our DFT code (4 atoms): 6 s on 16 vCPUs (AMD EPYC).", "r²SCAN+rVV10 relaxation of a slab in our DFT code, 3 runs (60 to 220 atoms): 79 to 1,410 s each on 16 vCPUs (Intel Xeon).", "r²SCAN+rVV10 single point of a slab in our DFT code (220 atoms): 341 s on 60 vCPUs (Intel Xeon).", "r²SCAN+rVV10 single point of a slab in our DFT code, 2 runs (60 to 160 atoms): 39 to 338 s each on 16 vCPUs (Intel Xeon)."]}